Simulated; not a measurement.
{"material": "I-42d SiO₂(100) on R-3m RbSmS₂(10-14)", "family": "junctions of semiconductors and insulators", "design": {"substrate": "RbSmS2", "film": "SiO2 I-42d", "fit": 1}, "method": "One abrupt interface between two stoichiometric slabs in vacuum, at 0 K, with the film strained to the substrate. Indices are on the axes of each space group's standard setting. Each crystal was relaxed beforehand in r²SCAN+rVV10 in VASP. The learned potential PET-MAD ranked its faces and endings, and with D3 chose the arrangement, and but for magnetic metals and some other magnets set the film's thinning and inner displacements and each slab's far face, which DFT holds as they are. r²SCAN+rVV10 in our DFT code (PAW, 480 eV, dipole correction) relaxed up to 6 Å on each side of the interface, and the same atoms of each slab alone, for up to three pairs of endings. The values are those of the pair with the highest work of separation less the cost of its two cuts, which is the potential's less what the bare slabs gain in DFT. That pair's bare film is then compared, by its shape, with a table, made once beforehand, of the substrates that this library's calculations relaxed for the same cut of its face. Here the most like of them lies clearly above the lowest in a cell that tiles this one, of those with no more paired anions. So the film is also started from that lowest slab, strained to fit, and relaxed and run in the same way as the search's. It ends 0.79 J/m² lower, so the work of separation, the film's bare levels and the dipole are that film's. The field that carries the film's band edges to the interface in the joined cell is still fitted with the search's own film. Band edges are those of the unstrained bulk crystals in HSE06, plus any spin–orbit shift, lined up by the atoms' potentials in each slab's middle, and followed to the interface along any field there. The spin–orbit shifts of RbSmS₂ are from r²SCAN in VASP.", "check_against_measurements": {"summary": "The valence offsets were compared with published measurements on 103 pairs, whatever face was measured, and the conduction offsets on 40, many of them derived from measured gaps. They were 0.91 and 0.93 eV off (root mean square). Half of the valence offsets were within 0.38 eV, but 19 missed by over 1 eV, and the worst by 3.9 eV. Sorted afterwards, those with a face that is said to be made neutral by a partly filled plane, or with a warning of a field, did no better than predicting no change, and those with a gap of over 6 eV were about 1.2 eV off. The work and the dipole are unchecked. About a fifth of the library was added after this comparison: most of its magnets, ordered alloys and semimetals, every crystal of over 24 atoms, and those with Pr, Nd or a noble gas.", "properties": {"valence offset": {"bar": "missed, with a mean error in a change of 0.92 eV, against a bar of 0.35 and 1.76 for predicting no change", "least_change_taken_as_resolved": "0.95 eV"}, "conduction offset": {"bar": "missed, with a mean error in a change of 0.70 eV, against a bar of 0.35 and 1.42 for predicting no change", "least_change_taken_as_resolved": "0.95 eV"}}}, "known_limit": "Where our DFT code holds a lanthanide's 4f shell in the core, it uses pslibrary's PAW files with an added f projector. That projector was set by agreement with VASP, so a repeat in VASP isn't wholly independent. Our DFT code often warns that a k-mesh, which is shifted off Γ, lacks the crystal's symmetry. For 107 bulk crystals with that warning, the HSE06 gaps were within 0.1 eV of VASP's. Its effect on the slabs is untested.", "warnings": ["The 4f electrons of Sm are held in the core, as for a trivalent atom, by pslibrary's PAW files with an added f projector that was set by agreement with VASP.", "Nothing tests how far the two crystals would react in time, or whether this interface could be grown. Other faces, endings or oxygen contents can give very different values."], "caution": "Some of these results are doubtful; see the notes after them.", "substrate": {"formula": "RbSmS2", "space_group": "R-3m", "lattice_lengths_A": [4.138, 4.138, 22.897], "face": "(10-14)", "cells_in_the_ending": 1, "outer_planes_before_relaxing": "RbSmS, S at 0.4 Å", "on_the_relaxed_bare_face": "each element's outermost atom lies at a depth of 0.0 Å for Rb, 0.0 Å for S and 0.4 Å for Sm", "hse06_gap_eV": 3.09, "r2scan_rvv10_gap_without_spin_orbit_coupling_eV": 2.55, "spin_orbit_coupling_included": true, "bare_ionisation_energy_eV": 5.21, "bare_electron_affinity_eV": 2.12}, "film": {"formula": "SiO2", "space_group": "I-42d", "lattice_lengths_A": [4.886, 4.886, 7.298], "face": "(100)", "cells_in_the_ending": 1, "outer_planes_before_relaxing": "O, O at 0.7 Å, Si₂ at 1.2 Å, O at 1.7 Å (the cut goes through a plane of O₂, and leaves it partly filled, with O)", "on_the_relaxed_bare_face": "each element's outermost atom lies at a depth of 0.0 Å for O and 1.2 Å for Si", "note": "The lattice lengths are the unstrained crystal's, and the bare levels the strained film's.", "hse06_gap_eV": 7.83, "r2scan_rvv10_gap_without_spin_orbit_coupling_eV": 6.53, "spin_orbit_coupling_included": false, "bare_ionisation_energy_eV": 9.68, "bare_electron_affinity_eV": 1.86}, "fit": "3 cells of SiO₂(100) on 3 of RbSmS₂(10-14), with [011] along [20-2-1], in 111.8 Å² and 216 atoms; the film is strained by +4.9% and −0.4% in the plane and +0.8% along its normal", "values": {"valence_offset_eV": null, "conduction_offset_eV": null, "work_of_separation_J_per_m2": 0.47, "shortest_distance_across_A": 2.13, "interface_dipole_eV": null, "alignment": null}, "standard_errors": {}, "definitions": {"valence_offset_eV": "The film's valence edge less the substrate's.", "conduction_offset_eV": "The film's conduction edge less the substrate's.", "work_of_separation_J_per_m2": "The energy to part the interface into two relaxed slabs, with the film still strained.", "shortest_distance_across_A": "The shortest distance between an atom of the substrate and one of the film.", "interface_dipole_eV": "How far joining raises the film's levels against the substrate's, from where a common vacuum level puts them."}, "search": ["the learned potential PET-MAD, with D3's dispersion, relaxed 32 placings, and has a work of separation of 1.28 J/m² for this one, against its own bare slabs", "RbSmS₂ ends, before relaxing and in one cell of its face, in RbSmS, S at 0.4 Å", "SiO₂ ends, before relaxing and in one cell of its face, in O, O at 0.7 Å, Si₂ at 1.2 Å, O at 1.7 Å (the cut goes through a plane of O₂, and leaves it partly filled, with O)", "the potential has no spin, and was given Y in place of Sm"], "other_endings": [], "bonding": "shortest distance across 2.13 Å (Si–S, the film's atom first); contacts within 1.17 times their covalent radii and 0.7 Å of both atoms' shortest: Si–S 1.8 per nm² at 2.13–2.16 Å, O–Sm 1.8 per nm² at 2.21–2.48 Å, O–Rb 5.4 per nm² at 2.49–3.20 Å, Si–Rb 0.9 per nm² at 3.39 Å", "structure": {"cell_A": [[0.0, 9.005, 0.0], [-12.415, 0.0, 0.0], [0.0, 0.0, 50.4]], "symbols": "S Rb Sm S S Rb Sm S S Rb Sm S S Rb Sm S S Rb Sm S S Rb Sm S S Rb Sm S S Rb Sm S S Rb Sm S S Rb Sm S S Rb Sm S S Rb Sm S S Rb Sm S S Rb Sm S S Rb Sm S S Rb Sm S S Rb Sm S S Rb Sm S O O Si Si O O O O Si Si O O O O Si Si O O O O Si Si O O O O Si Si O O O O Si Si O O O O Si Si O O O O Si Si O O O O Si Si O O O O Si Si O O O O Si Si O O O O Si Si O O O O Si Si O O O O Si Si O O O O Si Si O O O O Si Si O O O O Si Si O O O O Si Si O O O O Si Si O O O O Si Si O O O O Si Si O O O O Si Si O O O O Si Si O O O O Si Si O O", "substrate_atoms": 72, "positions_from_the_learned_potential_A": [[-8.27, 2.27, 6.9], [-6.2, 8.54, 6.88], [-6.21, 3.98, 7.32], [-4.14, 5.89, 7.32], [-6.21, 4.09, 9.95], [-8.28, 1.41, 10.06], [-8.28, 5.98, 10.07], [-6.21, 7.82, 10.28], [-8.28, 5.89, 12.84], [-6.21, 3.3, 13.05], [-6.21, 7.8, 13.05], [-4.14, 0.71, 13.26], [-6.21, 7.79, 15.87], [-8.28, 5.2, 16.09], [-8.28, 0.7, 16.09], [-6.21, 2.61, 16.3], [-8.29, 0.68, 18.79], [-6.2, 7.15, 19.1], [-6.2, 2.53, 19.02], [-4.16, 4.42, 19.33], [-6.25, 2.38, 21.62], [-8.46, 8.93, 22.19], [-8.28, 4.04, 21.98], [-6.17, 5.24, 23.43], [-4.14, 2.27, 6.9], [-2.06, 8.54, 6.88], [-2.07, 3.98, 7.32], [-12.41, 5.89, 7.32], [-2.07, 4.09, 9.95], [-4.14, 1.41, 10.06], [-4.14, 5.98, 10.07], [-2.07, 7.82, 10.28], [-4.14, 5.89, 12.84], [-2.07, 3.3, 13.05], [-2.07, 7.8, 13.05], [-0.0, 0.71, 13.26], [-2.07, 7.79, 15.87], [-4.14, 5.2, 16.09], [-4.14, 0.7, 16.09], [-2.07, 2.61, 16.3], [-4.13, 0.68, 18.81], [-2.04, 7.04, 19.25], [-2.03, 2.53, 19.07], [-12.41, 4.41, 19.37], [-2.07, 2.34, 21.8], [-4.29, 8.64, 22.23], [-4.04, 4.08, 21.99], [-2.17, 5.89, 22.33], [-12.41, 2.27, 6.9], [-10.34, 8.54, 6.88], [-10.35, 3.98, 7.32], [-8.27, 5.89, 7.32], [-10.34, 4.09, 9.95], [-12.41, 1.41, 10.06], [-0.0, 5.98, 10.07], [-10.35, 7.82, 10.28], [-12.41, 5.89, 12.84], [-10.35, 3.3, 13.05], [-10.35, 7.8, 13.05], [-8.28, 0.71, 13.26], [-10.35, 7.79, 15.87], [-12.41, 5.2, 16.09], [-12.41, 0.7, 16.09], [-10.35, 2.61, 16.3], [-0.0, 0.69, 18.82], [-10.41, 7.12, 19.23], [-10.38, 2.58, 19.02], [-8.28, 4.52, 19.34], [-10.32, 2.43, 21.64], [-0.08, 0.01, 22.54], [-0.05, 4.2, 22.27], [-10.48, 6.46, 22.88], [-1.84, 1.21, 43.52], [-10.57, 0.78, 42.55], [-10.1, 8.16, 42.33], [-11.16, 1.98, 41.76], [-0.24, 2.42, 41.68], [-10.14, 2.9, 40.99], [-10.94, 7.85, 40.95], [-10.57, 5.35, 40.07], [-10.03, 3.9, 39.67], [-11.07, 6.85, 39.71], [-8.49, 3.86, 39.23], [-1.87, 1.37, 38.49], [-10.96, 3.27, 38.52], [-10.56, 0.83, 37.62], [-1.76, 2.35, 37.22], [-11.08, 2.31, 37.22], [-0.21, 2.34, 36.73], [-10.15, 2.85, 36.01], [-10.96, 7.82, 36.01], [-10.56, 5.33, 35.16], [-10.03, 3.85, 34.76], [-11.08, 6.81, 34.76], [-8.49, 3.84, 34.27], [-1.87, 1.35, 33.55], [-10.96, 3.31, 33.55], [-10.56, 0.83, 32.7], [-1.76, 2.35, 32.3], [-11.08, 2.31, 32.29], [-0.21, 2.34, 31.81], [-10.15, 2.85, 31.09], [-10.96, 7.82, 31.09], [-10.56, 5.33, 30.24], [-10.03, 3.85, 29.83], [-11.08, 6.81, 29.83], [-8.48, 3.84, 29.35], [-1.94, 1.42, 28.6], [-10.92, 3.27, 28.64], [-10.35, 0.77, 27.78], [-1.6, 2.35, 27.32], [-10.92, 2.23, 27.41], [-0.05, 2.17, 26.95], [-10.02, 2.81, 26.21], [-10.54, 7.99, 25.84], [-10.45, 5.4, 25.71], [-10.22, 3.92, 25.04], [-11.03, 6.72, 24.96], [-8.65, 3.88, 24.36], [-11.45, 3.66, 24.07], [-5.98, 4.21, 43.52], [-2.29, 3.78, 42.55], [-1.82, 2.15, 42.33], [-2.88, 4.98, 41.76], [-4.38, 5.42, 41.68], [-1.86, 5.9, 40.99], [-2.67, 1.85, 40.95], [-2.3, 8.35, 40.07], [-1.75, 6.9, 39.67], [-2.8, 0.85, 39.71], [-0.21, 6.86, 39.23], [-6.01, 4.37, 38.49], [-2.68, 6.27, 38.52], [-2.28, 3.83, 37.62], [-5.89, 5.35, 37.22], [-2.8, 5.31, 37.22], [-4.35, 5.34, 36.73], [-1.87, 5.85, 36.01], [-2.68, 1.81, 36.01], [-2.28, 8.33, 35.16], [-1.76, 6.85, 34.76], [-2.8, 0.81, 34.76], [-0.21, 6.84, 34.27], [-6.01, 4.35, 33.55], [-2.68, 6.31, 33.55], [-2.28, 3.83, 32.7], [-5.89, 5.35, 32.3], [-2.8, 5.31, 32.29], [-4.35, 5.34, 31.81], [-1.87, 5.85, 31.09], [-2.68, 1.81, 31.09], [-2.28, 8.33, 30.24], [-1.76, 6.85, 29.83], [-2.8, 0.81, 29.83], [-0.21, 6.85, 29.37], [-6.0, 4.39, 28.67], [-2.61, 6.25, 28.56], [-2.07, 3.88, 27.59], [-5.89, 5.32, 27.38], [-2.81, 5.29, 27.28], [-4.37, 5.12, 26.89], [-2.21, 5.88, 25.87], [-2.32, 1.9, 25.93], [-2.42, 8.35, 26.51], [-1.74, 7.33, 25.37], [-2.89, 0.49, 25.4], [-0.21, 7.03, 24.94], [-2.2, 8.49, 24.22], [-10.12, 7.22, 43.52], [-6.43, 6.78, 42.55], [-5.96, 5.16, 42.33], [-7.02, 7.98, 41.76], [-8.51, 8.42, 41.68], [-6.0, 8.9, 40.99], [-6.8, 4.85, 40.95], [-6.44, 2.35, 40.07], [-5.89, 0.89, 39.67], [-6.93, 3.85, 39.71], [-4.35, 0.86, 39.23], [-10.15, 7.37, 38.49], [-6.82, 0.27, 38.52], [-6.42, 6.83, 37.62], [-10.03, 8.36, 37.22], [-6.94, 8.31, 37.22], [-8.49, 8.34, 36.73], [-6.01, 8.85, 36.01], [-6.82, 4.81, 36.01], [-6.42, 2.33, 35.16], [-5.89, 0.85, 34.76], [-6.94, 3.81, 34.76], [-4.35, 0.84, 34.27], [-10.15, 7.35, 33.55], [-6.82, 0.31, 33.55], [-6.42, 6.83, 32.7], [-10.03, 8.36, 32.3], [-6.94, 8.31, 32.29], [-8.49, 8.34, 31.81], [-6.01, 8.85, 31.09], [-6.82, 4.81, 31.09], [-6.42, 2.33, 30.24], [-5.89, 0.85, 29.83], [-6.94, 3.81, 29.83], [-4.35, 0.82, 29.35], [-10.25, 7.29, 28.51], [-6.9, 0.23, 28.75], [-6.17, 6.88, 27.69], [-9.88, 8.3, 27.3], [-6.82, 8.34, 27.43], [-8.33, 8.17, 26.94], [-5.98, 0.22, 26.4], [-6.96, 4.78, 26.28], [-6.43, 2.48, 25.04], [-5.92, 0.89, 24.92], [-7.05, 3.96, 24.9], [-4.28, 0.92, 24.72], [-6.55, 0.05, 23.78]], "relaxed_positions_A": [[-8.27, 2.27, 6.9], [-6.2, 8.54, 6.88], [-6.21, 3.98, 7.32], [-4.14, 5.89, 7.32], [-6.21, 4.09, 9.95], [-8.28, 1.41, 10.06], [-8.28, 5.98, 10.07], [-6.21, 7.82, 10.28], [-8.28, 5.89, 12.84], [-6.21, 3.3, 13.05], [-6.21, 7.8, 13.05], [-4.14, 0.71, 13.26], [-6.21, 7.79, 15.87], [-8.28, 5.2, 16.09], [-8.28, 0.7, 16.09], [-6.21, 2.61, 16.3], [-8.29, 0.65, 18.87], [-6.19, 7.13, 19.07], [-6.22, 2.54, 19.08], [-4.16, 4.49, 19.39], [-6.29, 2.45, 21.75], [-8.42, 8.94, 22.25], [-8.32, 4.17, 22.08], [-6.19, 5.37, 23.6], [-4.14, 2.27, 6.9], [-2.06, 8.54, 6.88], [-2.07, 3.98, 7.32], [-12.41, 5.89, 7.32], [-2.07, 4.09, 9.95], [-4.14, 1.41, 10.06], [-4.14, 5.98, 10.07], [-2.07, 7.82, 10.28], [-4.14, 5.89, 12.84], [-2.07, 3.3, 13.05], [-2.07, 7.8, 13.05], [0.0, 0.71, 13.26], [-2.07, 7.79, 15.87], [-4.14, 5.2, 16.09], [-4.14, 0.7, 16.09], [-2.07, 2.61, 16.3], [-4.14, 0.66, 18.9], [-2.06, 7.07, 19.26], [-2.04, 2.55, 19.13], [-12.41, 4.48, 19.44], [-2.1, 2.36, 21.95], [-4.31, 8.71, 22.33], [-4.06, 4.17, 22.11], [-2.16, 6.04, 22.41], [-12.41, 2.27, 6.9], [-10.34, 8.54, 6.88], [-10.35, 3.98, 7.32], [-8.27, 5.89, 7.32], [-10.34, 4.09, 9.95], [-12.41, 1.41, 10.06], [-0.0, 5.98, 10.07], [-10.35, 7.82, 10.28], [-12.41, 5.89, 12.84], [-10.35, 3.3, 13.05], [-10.35, 7.8, 13.05], [-8.28, 0.71, 13.26], [-10.35, 7.79, 15.87], [-12.41, 5.2, 16.09], [-12.41, 0.7, 16.09], [-10.35, 2.61, 16.3], [-0.01, 0.66, 18.91], [-10.42, 7.14, 19.23], [-10.39, 2.59, 19.08], [-8.3, 4.59, 19.38], [-10.32, 2.43, 21.77], [-0.11, -0.02, 22.53], [-0.05, 4.24, 22.38], [-10.45, 6.52, 23.03], [-1.84, 1.24, 43.63], [-10.57, 0.8, 42.67], [-10.1, 8.18, 42.45], [-11.16, 2.0, 41.88], [-0.24, 2.45, 41.8], [-10.14, 2.92, 41.1], [-10.94, 7.88, 41.06], [-10.58, 5.38, 40.19], [-10.03, 3.92, 39.79], [-11.07, 6.88, 39.82], [-8.49, 3.88, 39.34], [-1.87, 1.39, 38.61], [-10.96, 3.29, 38.63], [-10.56, 0.85, 37.74], [-1.76, 2.38, 37.33], [-11.08, 2.34, 37.33], [-0.21, 2.36, 36.85], [-10.15, 2.87, 36.13], [-10.96, 7.84, 36.13], [-10.56, 5.36, 35.28], [-10.03, 3.88, 34.87], [-11.08, 6.84, 34.87], [-8.49, 3.86, 34.38], [-1.87, 1.37, 33.66], [-10.96, 3.34, 33.67], [-10.56, 0.85, 32.81], [-1.76, 2.38, 32.41], [-11.08, 2.34, 32.41], [-0.21, 2.36, 31.92], [-10.15, 2.87, 31.2], [-10.96, 7.84, 31.2], [-10.56, 5.36, 30.35], [-10.03, 3.88, 29.95], [-11.08, 6.84, 29.95], [-8.49, 3.86, 29.47], [-1.95, 1.46, 28.71], [-10.94, 3.28, 28.77], [-10.25, 0.81, 27.92], [-1.56, 2.37, 27.43], [-10.89, 2.24, 27.55], [-0.01, 2.1, 27.1], [-10.0, 2.86, 26.36], [-10.52, 8.05, 25.98], [-10.45, 5.46, 25.88], [-10.2, 3.97, 25.21], [-11.0, 6.77, 25.1], [-8.64, 3.96, 24.53], [-11.41, 3.7, 24.24], [-5.98, 4.24, 43.63], [-2.29, 3.81, 42.67], [-1.82, 2.18, 42.45], [-2.89, 5.01, 41.88], [-4.38, 5.45, 41.8], [-1.86, 5.93, 41.1], [-2.67, 1.87, 41.06], [-2.3, 8.38, 40.19], [-1.75, 6.92, 39.79], [-2.8, 0.87, 39.82], [-0.21, 6.88, 39.34], [-6.01, 4.39, 38.61], [-2.68, 6.3, 38.63], [-2.28, 3.86, 37.74], [-5.9, 5.38, 37.33], [-2.8, 5.34, 37.33], [-4.35, 5.36, 36.85], [-1.87, 5.88, 36.13], [-2.68, 1.84, 36.13], [-2.28, 8.36, 35.28], [-1.76, 6.88, 34.87], [-2.8, 0.84, 34.87], [-0.21, 6.86, 34.38], [-6.01, 4.38, 33.66], [-2.68, 6.34, 33.67], [-2.28, 3.86, 32.81], [-5.9, 5.38, 32.41], [-2.8, 5.34, 32.41], [-4.35, 5.36, 31.92], [-1.87, 5.88, 31.2], [-2.68, 1.84, 31.2], [-2.28, 8.36, 30.35], [-1.76, 6.88, 29.95], [-2.8, 0.84, 29.95], [-0.21, 6.88, 29.5], [-6.0, 4.44, 28.81], [-2.6, 6.27, 28.68], [-1.97, 3.92, 27.69], [-5.84, 5.35, 27.5], [-2.77, 5.3, 27.39], [-4.33, 5.05, 27.03], [-2.21, 5.93, 25.99], [-2.29, 1.94, 26.05], [-2.43, 8.4, 26.62], [-1.73, 7.38, 25.49], [-2.87, 0.54, 25.5], [-0.19, 7.08, 25.11], [-2.17, 8.54, 24.34], [-10.12, 7.24, 43.63], [-6.43, 6.81, 42.67], [-5.96, 5.18, 42.45], [-7.02, 8.01, 41.88], [-8.51, 8.45, 41.8], [-6.0, 8.93, 41.1], [-6.8, 4.87, 41.06], [-6.44, 2.37, 40.19], [-5.89, 0.92, 39.79], [-6.94, 3.88, 39.82], [-4.35, 0.88, 39.34], [-10.15, 7.4, 38.61], [-6.82, 0.29, 38.63], [-6.42, 6.86, 37.74], [-10.03, 8.38, 37.33], [-6.94, 8.34, 37.33], [-8.49, 8.36, 36.85], [-6.01, 8.88, 36.13], [-6.82, 4.84, 36.13], [-6.42, 2.36, 35.28], [-5.9, 0.88, 34.87], [-6.94, 3.84, 34.87], [-4.35, 0.86, 34.38], [-10.15, 7.38, 33.66], [-6.82, 0.34, 33.67], [-6.42, 6.86, 32.81], [-10.03, 8.38, 32.41], [-6.94, 8.34, 32.41], [-8.49, 8.36, 31.92], [-6.01, 8.88, 31.2], [-6.82, 4.84, 31.2], [-6.42, 2.36, 30.35], [-5.9, 0.88, 29.95], [-6.94, 3.84, 29.95], [-4.35, 0.85, 29.47], [-10.25, 7.32, 28.64], [-6.88, 0.24, 28.86], [-6.05, 6.93, 27.77], [-9.84, 8.32, 27.43], [-6.78, 8.36, 27.53], [-8.3, 8.09, 27.08], [-6.0, 0.29, 26.5], [-6.94, 4.81, 26.44], [-6.4, 2.56, 25.15], [-5.92, 0.97, 25.03], [-7.04, 4.03, 25.03], [-4.27, 0.97, 24.85], [-6.56, 0.13, 23.89]], "largest_force_eV_per_A": 0.062}, "notes_on_the_results": {"warnings": ["The slab of SiO₂ carries a field. The values are less sure for that.", "Alone, the slab of SiO₂ has states deep in its gap, as a face that isn't fully reconstructed does. Its bare levels, the dipole and the work may therefore be far from a real surface's, and so may the line-up where the crystals hardly bond.", "The joined cell has rearranged, moving an atom of S in RbSmS₂ by 1.6 Å and an atom of O in SiO₂ by 2.3 Å, and another search could end elsewhere.", "Alone, the slab of SiO₂ has rearranged, moving an atom of O by 2.2 Å. Its bare levels are that slab's, and the work is measured against it.", "The joined cell is the search's own, and wasn't started again from the lower bare film, so it may not be the lowest. A lower one would have a higher work, and could have another line-up and dipole.", "The comparison with measurements had each search's own bare slabs and joined cell, so it doesn't test a work that is found this way."], "why_null": "Values of valence_offset_eV, conduction_offset_eV, interface_dipole_eV and alignment that aren't known to be sound are left out."}, "run_times": ["structure search with the learned potential PET-MAD and D3 (216 atoms): 617 s on 16 vCPUs (AMD EPYC).", "r²SCAN+rVV10 potentials and edges of a bulk crystal in our DFT code, 2 runs (4 to 6 atoms): 6 to 11 s each on 16 vCPUs (AMD EPYC).", "HSE06 band edges of a bulk crystal in our DFT code (4 atoms): 29 s on 16 vCPUs (AMD EPYC).", "HSE06 band edges of a bulk crystal in our DFT code (6 atoms): 8 s on 16 vCPUs (AMD EPYC).", "r²SCAN+rVV10 relaxation of a slab in our DFT code, 3 runs (72 to 216 atoms): 290 to 1,147 s each on 16 vCPUs (Intel Xeon).", "r²SCAN+rVV10 single point of a slab in our DFT code, 3 runs (72 to 216 atoms): 34 to 390 s each on 16 vCPUs (AMD EPYC, Intel Xeon).", "r²SCAN+rVV10 relaxation of the film that starts from the table's slab in our DFT code (144 atoms): 486 s on 16 vCPUs (Intel Xeon).", "r²SCAN+rVV10 single point of the film that starts from the table's slab in our DFT code (144 atoms): 188 s on 16 vCPUs (Intel Xeon).", "HSE06 band edges of RbSmS₂, at listed points and over the zone, in our DFT code (4 atoms): 14 s on 16 vCPUs (AMD EPYC).", "HSE06 band edges of SiO₂, at listed points and over the zone, in our DFT code (6 atoms): 9 s on 16 vCPUs (AMD EPYC)."]}